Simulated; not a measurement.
{"reaction": "Pt(MeCp)(CH3)3 + Cl → Pt(MeCp)(CH2)(CH3)2 + HCl", "what": "Abstraction in the gas: Cl takes H from C.", "abbreviations": {"MeCp": "methylcyclopentadienyl, C6H7"}, "about": "One reaction of two uncharged molecules in the gas. The first is a precursor for atomic layer or chemical vapour deposition, a fragment of one or the product of its earlier exchanges, and the other a co-reactant, etchant, by-product or radical that it may meet. Such reactions run where doses overlap, and are only analogues of those on a surface. The reaction was listed by rule, so the same pair may react faster in another way, and its molecules may never have been made. Each is taken as a monomer, though some, such as BH3 and many of Al's, dimerise. Formulas show which atoms are joined, and no multiple bonds.", "method": {"program": "PySCF 2.15.1, in Gaussian basis sets with density fitting. Elements beyond Kr have scalar-relativistic core potentials, and lighter ones no relativity.", "search": "The learned potential OrbMol-v2 searched each molecule's shapes, conformers and spins. It sought the path from random guesses with the bonds half made, and by drawing the free molecules together, and followed each saddle down on both sides. Isomers of one complex are taken to interconvert freely.", "structures": "The lowest few forms of each molecule and the lowest path's saddles were relaxed in ωB97X-D3(BJ), in def2-TZVP with def2-SVP on C and H. So were that path's intermediates, and the reactants' complex and the deepest one where the potential binds them by over 34 kJ/mol, in one whole spin. That functional also gave the harmonic vibrations (by finite differences), the dipoles, the Mayer bond orders and the Hirshfeld charges, whose free atoms are spherical, spin-restricted Hartree–Fock ones.", "energies": "Single points on those structures in def2-TZVPD, with no counterpoise correction. ωB97M-V is the main method, and each molecule has the spin that is lowest in it. Open shells are unrestricted, and so is a singlet saddle, pair's complex or molecule with a partly filled d shell, where ωB97X-D3(BJ) finds that lower. Those states were tested for stability only in that functional, from which the others start. The d⁰ molecules of Cr, Ru and Os were tested too, unless a doubt says otherwise, but are taken as open shells only where all four functionals prefer that by 8 kJ/mol or more, since exact exchange favours it. Other singlet molecules are restricted and untested. r²SCAN has no exact exchange, and usually puts barriers too low. Spin–orbit coupling is left out, but for the levels of free O, OH and halogen atoms, which are from separate first-order PBE0 runs in our DFT code.", "thermal_terms": "Ideal gases at 1 bar, of rigid rotors with unscaled harmonic vibrations, each in one conformer. The entropy of modes under about 100 cm⁻¹ is damped by Grimme's formula. All the methods share these terms.", "rates": "Transition-state theory from the free reactants over each saddle, with Eckart's tunnelling. That is in series with their meeting, as hard spheres 5 Å across, and with the products' parting, by detailed balance with such a meeting (or for a single product, with its falling apart at kT/h). They're forward rates, in the limit of high pressure, with any complex in a steady state. An error of 10 kJ/mol changes one eightfold at 300 °C. The shared entropies' error can be tenfold too, and isn't in the spread."}, "known_errors": ["Against measurements on small molecules, ωB97M-V missed three of our five marks. Its reaction enthalpies are off by 7 kJ/mol on average (8%) in 27 cases with no transition metal, which passed, and by 20 (24%) in 14 with one, which missed. Its 16 rates of abstraction are off threefold on average, which passed. Its 12 other rates are off twentyfold, and their changes between like cases by 106%, which missed. The worst are its only two of transition metals: Ti(NMe2)4 with NH3 is ten million times too slow, for no known reason, and Fe(CO)4 with H2, which changes spin, 20,000 times too fast. Its 20 activation energies are off by 7 kJ/mol (42%), which missed. In that order CCSD(T), which lacks that Ti case, is off by 6%, 16%, elevenfold, eightfold and 21%. Four more cases have no calculated rate. Nearly all the rates are of silanes and germanes, and none is of Mo, W, Ru, Rh or Ir, nor of an exchange between centres, a silylation, an addition to an oxo or a transfer of O.", "In 47 random cases with a rate, most of them small, a separate search from other random starts gave one over ten times higher in 1 (2%), by 300,000 times, and over ten times lower in 2.", "DFT refines only the potential's lowest saddle for a stage, unless that fails. "], "molecules": {"Pt(MeCp)(CH3)3": {"spin": "singlet", "reacting_bonds": ["C–H 1.10 Å, order 0.96"], "charges_e": ["Pt +0.49", "C -0.22"], "dipole_D": 1.75, "symmetry_number": 1}, "Cl": {"spin": "doublet", "dipole_D": 0.0, "symmetry_number": 1}, "Pt(MeCp)(CH2)(CH3)2": {"spin": "doublet", "charges_e": ["Pt +0.49"], "dipole_D": 1.93, "symmetry_number": 1}, "HCl": {"spin": "singlet", "reacting_bonds": ["Cl–H 1.28 Å, order 0.99"], "charges_e": ["Cl -0.13"], "dipole_D": 1.26, "symmetry_number": 1}}, "reaction_enthalpy_at_298_K_kJ_mol": {"ωB97M-V": -13.9, "PW6B95-D3(BJ)": -15.5, "PBE0-D3(BJ)": -20.8, "r²SCAN-D4": -33.4, "range": "19.5 kJ/mol, 93% of their mean size", "signs": "agree"}, "of_which_zero_point_kJ_mol": -18.8, "reaction_entropy_at_298_K_J_mol_K": 26.6, "ωB97M-V_reaction_free_energy_at_1_bar_kJ_mol": {"100 °C": -24.1, "200 °C": -27.3, "300 °C": -30.6, "400 °C": -34.0}, "paths": [{"whole_spin": "doublet", "tries": 296, "path": "The lowest found. A lower one may exist.", "stages": [{"imaginary_mode_cm-1": "702i", "enthalpy_over_the_free_reactants_at_298_K_kJ_mol": {"ωB97M-V": -46.1, "PW6B95-D3(BJ)": -59.6, "PBE0-D3(BJ)": -70.9, "r²SCAN-D4": -86.0, "range": "39.9 kJ/mol, 61% of their mean size", "signs": "agree"}, "of_which_zero_point_kJ_mol": -15.2, "entropy_at_298_K_J_mol_K": -131.1, "parting": ["C–H 1.35 Å, order 0.48"], "forming": ["Cl–H 1.52 Å, order 0.54"], "charge_on_the_first_reactants_atoms_e": 0.24, "spin_on_them": 0.66, "structure_Å": "Pt 0.00 0.00 0.00; C 0.30 -1.93 0.37; H 0.29 -2.65 -0.45; H 1.60 -1.94 0.74; H -0.17 -2.33 1.29; C 1.23 -0.25 -1.63; H 2.27 -0.20 -1.28; H 1.07 -1.22 -2.12; H 1.04 0.55 -2.35; C -1.50 -0.58 -1.29; H -2.44 -0.70 -0.73; H -1.27 -1.52 -1.80; H -1.63 0.20 -2.05; C 0.31 -0.19 3.37; H 0.45 0.39 4.29; H 1.20 -0.83 3.23; H -0.57 -0.84 3.51; C 0.12 0.73 2.20; C 1.17 1.34 1.44; H 2.24 1.20 1.62; C 0.57 2.18 0.45; H 1.10 2.79 -0.29; C -0.84 2.06 0.56; H -1.58 2.57 -0.06; C -1.12 1.16 1.65; H -2.11 0.88 2.01; Cl 3.02 -2.01 1.25"}], "lowest_complexes_found": [{"what": "the reactants' complex", "enthalpy_over_the_free_reactants_at_298_K_kJ_mol": {"ωB97M-V": -121.6, "PBE0-D3(BJ)": -130.7, "r²SCAN-D4": -152.2, "range": "30.6 kJ/mol, 23% of their mean size", "signs": "agree"}, "entropy_at_298_K_J_mol_K": -111.3, "parting": ["C–H 1.10 Å, order 0.95"], "forming": ["Cl–H 2.91 Å, order 0.00"], "other_bonds_between_the_two": ["Pt–Cl 2.39 Å, order 0.68"], "charge_on_the_first_reactants_atoms_e": 0.41, "spin_on_them": 1.0}]}], "rates": {"°C": [100, 200, 300, 400], "log10_rate_constant_cm3_per_molecule_and_s": {"ωB97M-V": [-9.4, -9.4, -9.4, -9.5], "PW6B95-D3(BJ)": [-9.4, -9.4, -9.3, -9.3], "PBE0-D3(BJ)": [-9.4, -9.4, -9.3, -9.3], "r²SCAN-D4": [-9.4, -9.4, -9.3, -9.3], "range": [0.0, 0.0, 0.1, 0.2]}, "ωB97M-V_log10_chance_per_collision": [0.0, 0.0, -0.1, -0.2], "ωB97M-V_limited_at_300_°C_by": "the reactants' meeting, so this is only a ceiling, and the need to line up can make the real rate far lower", "ωB97M-V_tunnelling_factor_at_the_highest_saddle": [1.0, 1.0, 1.0, 1.0]}, "doubts": ["Some of these results are doubtful; see the notes after them."], "notes_on_the_results": {"doubts": ["A complex didn't converge in PW6B95-D3(BJ).", "Its highest saddle lies below the free reactants in electronic energy, where transition-state theory overstates the rate. No barrier was sought on the way into the complex before it."]}, "run_times": ["search over shapes, conformers and spins, with the learned potential OrbMol-v2, 2 runs (25 to 26 atoms): 144 to 195 s each on 16 vCPUs (AMD EPYC).", "ωB97X-D3(BJ) relaxations and vibrations, and single points in four functionals, in PySCF, 2 runs (25 to 26 atoms): 2,424 to 4,001 s each on 8 vCPUs (AMD EPYC, Intel Xeon).", "ωB97X-D3(BJ) relaxations and vibrations, and single points in four functionals, in PySCF, 2 runs (1 to 2 atoms): 4 to 8 s each on 4 vCPUs (AMD EPYC).", "search over shapes, conformers and spins, with the learned potential OrbMol-v2 (2 atoms): 10 s on 4 vCPUs (AMD EPYC).", "search for a reaction's path, with the learned potential OrbMol-v2, 2 runs (27 atoms): 1,673 to 2,170 s each on 16 vCPUs (AMD EPYC).", "ωB97X-D3(BJ) saddle search and vibrations, and single points in four functionals, in PySCF, 2 runs (27 atoms): 5,566 to 18,579 s each on 8 vCPUs (AMD EPYC).", "ωB97X-D3(BJ) relaxation of a complex, its vibrations, and single points in four functionals, in PySCF (27 atoms): 12,990 s on 8 vCPUs (AMD EPYC)."]}